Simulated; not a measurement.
{"material": "F-43m CdSe(100) on P4/nmm LaCuOS(001)", "family": "junctions of semiconductors and insulators", "design": {"substrate": "LaCuOS", "film": "CdSe F-43m", "fit": 1}, "method": "One abrupt interface between two stoichiometric slabs in vacuum, at 0 K, with the film strained to the substrate. Indices are on the axes of each space group's standard setting. Each crystal was relaxed beforehand in r²SCAN+rVV10 in VASP. The learned potential PET-MAD ranked its faces and endings, and with D3 chose the arrangement, and but for magnetic metals and some other magnets set the film's thinning and inner displacements and each slab's far face, which DFT holds as they are. r²SCAN+rVV10 in our DFT code (PAW, 480 eV, dipole correction) relaxed up to 6 Å on each side of the interface, and the same atoms of each slab alone, for up to three pairs of endings. The values are those of the pair with the highest work of separation less the cost of its two cuts, which is the potential's less what the bare slabs gain in DFT. Band edges are those of the unstrained bulk crystals in HSE06, plus any spin–orbit shift from r²SCAN in VASP, lined up by the atoms' potentials in each slab's middle, and followed to the interface along any field there.", "check_against_measurements": {"summary": "The valence offsets were compared with published measurements on 103 pairs, whatever face was measured, and the conduction offsets on 40, many of them derived from measured gaps. They were 0.91 and 0.93 eV off (root mean square). Half of the valence offsets were within 0.38 eV, but 19 missed by over 1 eV, and the worst by 3.9 eV. Sorted afterwards, those with a face that is said to be made neutral by a partly filled plane, or with a warning of a field, did no better than predicting no change, and those with a gap of over 6 eV were about 1.2 eV off. The work and the dipole are unchecked. About a fifth of the library was added after this comparison: most of its magnets, ordered alloys and semimetals, every crystal of over 24 atoms, and those with Pr, Nd or a noble gas.", "properties": {"valence offset": {"bar": "missed, with a mean error in a change of 0.92 eV, against a bar of 0.35 and 1.76 for predicting no change", "least_change_taken_as_resolved": "0.95 eV"}, "conduction offset": {"bar": "missed, with a mean error in a change of 0.70 eV, against a bar of 0.35 and 1.42 for predicting no change", "least_change_taken_as_resolved": "0.95 eV"}}}, "known_limit": "Our DFT code often warns that a k-mesh, which is shifted off Γ, lacks the crystal's symmetry. For 107 bulk crystals with that warning, the HSE06 gaps were within 0.1 eV of VASP's. Its effect on the slabs is untested.", "warnings": ["Nothing tests how far the two crystals would react in time, or whether this interface could be grown. Other faces, endings or oxygen contents can give very different values."], "caution": "Some of these results are doubtful; see the notes after them.", "substrate": {"formula": "LaCuOS", "space_group": "P4/nmm", "lattice_lengths_A": [3.965, 3.965, 8.464], "face": "(001)", "cells_in_the_ending": 1, "outer_planes_before_relaxing": "Cu, S at 1.3 Å, La at 3.0 Å (the cut goes through a plane of Cu₂, and leaves it partly filled, with Cu)", "on_the_relaxed_bare_face": "each element's outermost atom lies at a depth of 0.0 Å for Cu, 0.8 Å for S, 2.5 Å for La and 3.8 Å for O", "hse06_gap_eV": 2.86, "r2scan_rvv10_gap_without_spin_orbit_coupling_eV": 1.91, "spin_orbit_coupling_included": true, "bare_ionisation_energy_eV": 5.01, "bare_electron_affinity_eV": 2.15}, "film": {"formula": "CdSe", "space_group": "F-43m", "lattice_lengths_A": [6.111, 6.111, 6.111], "face": "(100)", "cells_in_the_ending": 2, "outer_planes_before_relaxing": "Cd, Se₂ at 1.5 Å", "on_the_relaxed_bare_face": "each element's outermost atom lies at a depth of 0.0 Å for Cd and 0.1 Å for Se", "note": "The lattice lengths are the unstrained crystal's, and the bare levels the strained film's.", "hse06_gap_eV": 1.39, "r2scan_rvv10_gap_without_spin_orbit_coupling_eV": 1.01, "spin_orbit_coupling_included": true, "bare_ionisation_energy_eV": 5.91, "bare_electron_affinity_eV": 4.52}, "fit": "4 cells of CdSe(100) on 5 of LaCuOS(001), with [011] along [120], in 78.6 Å² and 184 atoms; the film is strained by +2.6% and +2.6% in the plane and −3.8% along its normal", "values": {"valence_offset_eV": -0.69, "conduction_offset_eV": -2.15, "work_of_separation_J_per_m2": 0.86, "shortest_distance_across_A": 2.43, "interface_dipole_eV": 0.21, "alignment": "staggered (type II), with the lower conduction edge in CdSe and the higher valence edge in LaCuOS"}, "standard_errors": {"valence_offset_eV": 0.2, "conduction_offset_eV": 0.2, "interface_dipole_eV": 0.2}, "definitions": {"valence_offset_eV": "The film's valence edge less the substrate's.", "conduction_offset_eV": "The film's conduction edge less the substrate's.", "work_of_separation_J_per_m2": "The energy to part the interface into two relaxed slabs, with the film still strained.", "shortest_distance_across_A": "The shortest distance between an atom of the substrate and one of the film.", "interface_dipole_eV": "How far joining raises the film's levels against the substrate's, from where a common vacuum level puts them.", "standard_errors": "Rough allowances for tied endings, a field in a slab, charge in r²SCAN's bands or a semimetal's gap on the k-mesh. They aren't statistical, and leave out the method's own error."}, "search": ["the learned potential PET-MAD, with D3's dispersion, relaxed 32 placings of 2 pairs of endings, and has a work of separation of 0.94 J/m² for this one", "LaCuOS ends, before relaxing and in one cell of its face, in Cu, S at 1.3 Å, La at 3.0 Å (the cut goes through a plane of Cu₂, and leaves it partly filled, with Cu)", "CdSe(100) is made neutral by a partly filled outer plane, and ends, before relaxing and in 2 cells of its face, in Cd, Se₂ at 1.5 Å"], "other_endings": ["in the same DFT with CdSe ending in Se, Cd₂ at 1.5 Å, which ranks 0.45 J/m² behind: valence offset −0.75 eV, conduction offset −2.21 eV, dipole +1.31 eV and work of separation 0.69 J/m², with a bare ionisation energy of 7.07 eV for CdSe and Se–Cu nearest across (its joined cell's furthest atom, of Se, moved 1.45 Å; less sure, for charge in r²SCAN's own bands and a rearranged joined cell)"], "bonding": "shortest distance across 2.43 Å (Se–Cu, the film's atom first); contacts within 1.17 times their covalent radii and 0.7 Å of both atoms' shortest: Se–Cu 6.4 per nm² at 2.43–2.50 Å, Cd–Cu 5.1 per nm² at 2.62–3.13 Å, Cd–S 3.8 per nm² at 2.66–2.76 Å", "structure": {"cell_A": [[3.965, 7.929, 0.0], [-7.929, 3.965, 0.0], [0.0, 0.0, 61.44]], "symbols": "Cu S La O O La S Cu Cu S La O O La S Cu Cu S La O O La S Cu Cu S La O O La S Cu Cu S La O O La S Cu Cu S La O O La S Cu Cu S La O O La S Cu Cu S La O O La S Cu Cu S La O O La S Cu Cu S La O O La S Cu Cu S La O O La S Cu Cu S La O O La S Cu Cu S La O O La S Cu Cu S La O O La S Cu Cu S La O O La S Cu Cd Se Se Cd Cd Se Se Cd Cd Se Se Cd Cd Se Se Cd Cd Se Se Cd Cd Se Se Cd Cd Se Se Cd Cd Se Se Cd Cd Se Se Cd Cd Se Se Cd Cd Se Se Cd Cd Se Se Cd Cd Se Se Cd Cd Se Se Cd Cd Se Se Cd Cd Se Se Cd", "substrate_atoms": 120, "positions_from_the_learned_potential_A": [[-3.97, 3.95, 6.98], [-3.96, 5.94, 7.76], [-1.98, 3.97, 9.51], [-3.96, 3.96, 10.75], [-1.98, 5.95, 10.77], [-3.96, 5.95, 12.03], [-1.98, 3.96, 13.63], [-3.96, 3.96, 14.97], [-1.98, 5.95, 14.97], [-3.96, 5.95, 16.32], [-1.98, 3.96, 17.94], [-3.96, 3.96, 19.21], [-1.98, 5.95, 19.21], [-3.96, 5.95, 20.47], [-1.98, 3.96, 22.09], [-3.96, 3.96, 23.44], [-1.98, 5.95, 23.44], [-3.96, 5.95, 24.79], [-2.0, 3.98, 26.41], [-3.98, 3.98, 27.66], [-1.99, 5.95, 27.68], [-3.97, 5.97, 28.96], [-2.01, 4.01, 30.61], [-1.83, 6.12, 31.5], [-3.97, 7.92, 6.98], [-3.96, 9.9, 7.76], [-1.98, 7.93, 9.51], [-3.96, 7.93, 10.75], [-1.98, 9.91, 10.77], [-3.96, 9.91, 12.03], [-1.98, 7.93, 13.63], [-3.96, 7.93, 14.97], [-1.98, 9.91, 14.97], [-3.96, 9.91, 16.32], [-1.98, 7.93, 17.94], [-3.96, 7.93, 19.21], [-1.98, 9.91, 19.21], [-3.96, 9.91, 20.47], [-1.98, 7.93, 22.09], [-3.96, 7.93, 23.44], [-1.98, 9.91, 23.44], [-3.96, 9.91, 24.79], [-1.98, 7.92, 26.41], [-3.96, 7.92, 27.65], [-1.99, 9.92, 27.63], [-3.94, 9.89, 28.94], [-1.91, 8.08, 30.51], [-1.27, 9.85, 31.77], [3.96, 7.92, 6.98], [0.0, 1.97, 7.76], [-5.94, 3.97, 9.51], [-7.93, 3.96, 10.75], [-5.95, 5.95, 10.77], [0.0, 1.98, 12.03], [-5.95, 3.96, 13.63], [0.0, 0.0, 14.97], [-5.95, 5.95, 14.97], [0.0, 1.98, 16.32], [-5.95, 3.96, 17.94], [0.0, 0.0, 19.21], [-5.95, 5.95, 19.21], [0.0, 1.98, 20.47], [-5.95, 3.96, 22.09], [0.0, 0.0, 23.44], [-5.95, 5.95, 23.44], [0.0, 1.98, 24.79], [-5.96, 3.98, 26.41], [-7.93, 3.97, 27.69], [-5.96, 5.94, 27.69], [-0.02, 2.0, 28.95], [-5.95, 3.86, 30.72], [-6.13, 5.97, 31.6], [-0.01, 3.95, 6.98], [0.0, 5.94, 7.76], [-5.94, 7.93, 9.51], [0.0, 3.96, 10.75], [1.98, 5.95, 10.77], [0.0, 5.95, 12.03], [1.98, 3.96, 13.63], [0.0, 3.96, 14.97], [1.98, 5.95, 14.97], [0.0, 5.95, 16.32], [1.98, 3.96, 17.94], [0.0, 3.96, 19.21], [1.98, 5.95, 19.21], [0.0, 5.95, 20.47], [1.98, 3.96, 22.09], [0.0, 3.96, 23.44], [1.98, 5.95, 23.44], [0.0, 5.95, 24.79], [1.98, 3.96, 26.43], [-0.02, 3.97, 27.64], [2.0, 5.95, 27.68], [0.01, 5.95, 28.92], [1.91, 3.88, 30.45], [1.99, 5.8, 31.57], [-0.01, 7.92, 6.98], [0.0, 9.9, 7.76], [1.98, 7.93, 9.51], [0.0, 7.93, 10.75], [-1.98, 1.98, 10.77], [-3.96, 1.98, 12.03], [1.98, 7.93, 13.63], [0.0, 7.93, 14.97], [-1.98, 1.98, 14.97], [-3.96, 1.98, 16.32], [1.98, 7.93, 17.94], [0.0, 7.93, 19.21], [-1.98, 1.98, 19.21], [-3.96, 1.98, 20.47], [1.98, 7.93, 22.09], [0.0, 7.93, 23.44], [-1.98, 1.98, 23.44], [-3.96, 1.98, 24.79], [2.0, 7.93, 26.41], [0.02, 7.93, 27.63], [-1.98, 1.99, 27.67], [-0.02, 9.91, 28.89], [1.99, 7.92, 30.74], [-2.47, 1.99, 31.7], [-6.32, 6.86, 54.46], [-2.56, 9.95, 54.39], [1.82, 7.75, 54.39], [0.63, 5.87, 52.89], [-1.36, 1.91, 52.89], [-7.3, 4.89, 51.39], [-5.32, 8.83, 51.39], [-0.36, 8.84, 49.93], [-4.33, 10.83, 49.93], [-2.34, 9.84, 48.46], [1.62, 7.85, 48.46], [-5.32, 3.89, 46.99], [-1.35, 1.91, 46.99], [-7.3, 4.88, 45.52], [-5.32, 8.84, 45.52], [-6.31, 6.86, 44.05], [-4.33, 10.83, 44.05], [-2.34, 9.84, 42.58], [1.62, 7.85, 42.58], [0.63, 5.87, 41.11], [-1.35, 1.91, 41.11], [-7.3, 4.88, 39.65], [-5.32, 8.84, 39.65], [-6.31, 6.86, 38.18], [-4.33, 10.83, 38.18], [-2.35, 9.84, 36.71], [1.59, 7.8, 36.73], [-5.47, 3.95, 35.26], [-3.26, 7.84, 35.18], [-7.08, 5.51, 33.83], [-5.02, 9.21, 33.76], [-3.93, 11.33, 32.55], [-0.37, 8.84, 54.46], [-0.58, 4.0, 54.39], [-4.12, 5.77, 54.39], [-5.32, 3.89, 52.89], [-3.34, 7.85, 52.89], [-1.35, 6.88, 51.39], [-3.34, 2.89, 51.39], [-6.31, 6.86, 49.93], [-2.34, 4.88, 49.93], [-0.36, 3.89, 48.46], [-4.33, 5.87, 48.46], [0.63, 5.87, 46.99], [-3.33, 7.85, 46.99], [-1.35, 6.86, 45.52], [-3.33, 2.9, 45.52], [-0.36, 8.84, 44.05], [-2.34, 4.88, 44.05], [-0.36, 3.89, 42.58], [-4.33, 5.87, 42.58], [-5.32, 3.89, 41.11], [-3.33, 7.85, 41.11], [-1.35, 6.86, 39.65], [-3.33, 2.9, 39.65], [-0.36, 8.84, 38.18], [-2.34, 4.88, 38.18], [-0.39, 3.86, 36.7], [-4.31, 5.88, 36.68], [0.78, 5.75, 35.22], [-1.35, 1.78, 35.3], [-1.35, 6.57, 33.84], [-3.8, 2.19, 33.78], [-2.53, 4.36, 33.33]], "relaxed_positions_A": [[-3.97, 3.95, 6.98], [-3.96, 5.94, 7.76], [-1.98, 3.97, 9.51], [-3.96, 3.96, 10.75], [-1.98, 5.95, 10.77], [-3.96, 5.95, 12.03], [-1.98, 3.96, 13.63], [-3.96, 3.96, 14.97], [-1.98, 5.95, 14.97], [-3.96, 5.95, 16.32], [-1.98, 3.96, 17.94], [-3.96, 3.96, 19.21], [-1.98, 5.95, 19.21], [-3.96, 5.95, 20.47], [-1.98, 3.96, 22.09], [-3.96, 3.96, 23.44], [-1.98, 5.95, 23.44], [-3.96, 5.95, 24.79], [-1.99, 3.97, 26.41], [-3.98, 3.98, 27.68], [-1.98, 5.95, 27.69], [-3.97, 5.97, 28.97], [-2.0, 4.02, 30.69], [-1.82, 6.12, 31.53], [-3.97, 7.92, 6.98], [-3.96, 9.9, 7.76], [-1.98, 7.93, 9.51], [-3.96, 7.93, 10.75], [-1.98, 9.91, 10.77], [-3.96, 9.91, 12.03], [-1.98, 7.93, 13.63], [-3.96, 7.93, 14.97], [-1.98, 9.91, 14.97], [-3.96, 9.91, 16.32], [-1.98, 7.93, 17.94], [-3.96, 7.93, 19.21], [-1.98, 9.91, 19.21], [-3.96, 9.91, 20.47], [-1.98, 7.93, 22.09], [-3.96, 7.93, 23.44], [-1.98, 9.91, 23.44], [-3.96, 9.91, 24.79], [-1.98, 7.91, 26.4], [-3.96, 7.92, 27.65], [-1.98, 9.91, 27.64], [-3.94, 9.88, 28.95], [-1.92, 8.08, 30.55], [-1.31, 9.84, 31.83], [3.96, 7.92, 6.98], [0.0, 1.97, 7.76], [-5.94, 3.97, 9.51], [-7.93, 3.96, 10.75], [-5.95, 5.95, 10.77], [0.0, 1.98, 12.03], [-5.95, 3.96, 13.63], [0.0, 0.0, 14.97], [-5.95, 5.95, 14.97], [0.0, 1.98, 16.32], [-5.95, 3.96, 17.94], [0.0, 0.0, 19.21], [-5.95, 5.95, 19.21], [0.0, 1.98, 20.47], [-5.95, 3.96, 22.09], [0.0, 0.0, 23.44], [-5.95, 5.95, 23.44], [0.0, 1.98, 24.79], [-5.96, 3.98, 26.41], [-7.92, 3.96, 27.7], [-5.96, 5.94, 27.7], [-0.01, 1.99, 28.96], [-5.93, 3.86, 30.78], [-6.09, 5.96, 31.65], [-0.01, 3.95, 6.98], [0.0, 5.94, 7.76], [-5.94, 7.93, 9.51], [0.0, 3.96, 10.75], [1.98, 5.95, 10.77], [0.0, 5.95, 12.03], [1.98, 3.96, 13.63], [0.0, 3.96, 14.97], [1.98, 5.95, 14.97], [0.0, 5.95, 16.32], [1.98, 3.96, 17.94], [0.0, 3.96, 19.21], [1.98, 5.95, 19.21], [0.0, 5.95, 20.47], [1.98, 3.96, 22.09], [0.0, 3.96, 23.44], [1.98, 5.95, 23.44], [0.0, 5.95, 24.79], [1.98, 3.96, 26.41], [-0.01, 3.96, 27.65], [2.0, 5.94, 27.68], [0.02, 5.94, 28.93], [1.93, 3.87, 30.5], [1.98, 5.78, 31.62], [-0.01, 7.92, 6.98], [0.0, 9.9, 7.76], [1.98, 7.93, 9.51], [0.0, 7.93, 10.75], [-1.98, 1.98, 10.77], [-3.96, 1.98, 12.03], [1.98, 7.93, 13.63], [0.0, 7.93, 14.97], [-1.98, 1.98, 14.97], [-3.96, 1.98, 16.32], [1.98, 7.93, 17.94], [0.0, 7.93, 19.21], [-1.98, 1.98, 19.21], [-3.96, 1.98, 20.47], [1.98, 7.93, 22.09], [0.0, 7.93, 23.44], [-1.98, 1.98, 23.44], [-3.96, 1.98, 24.79], [2.01, 7.92, 26.41], [0.02, 7.92, 27.64], [-1.98, 1.98, 27.69], [-0.02, 9.9, 28.9], [2.0, 7.9, 30.79], [-2.41, 1.98, 31.73], [-6.33, 6.87, 54.5], [-2.57, 9.96, 54.42], [1.81, 7.76, 54.43], [0.62, 5.88, 52.92], [-1.37, 1.92, 52.92], [-7.31, 4.9, 51.43], [-5.34, 8.84, 51.42], [-0.37, 8.85, 49.96], [-4.34, 10.84, 49.96], [-2.36, 9.85, 48.5], [1.61, 7.86, 48.5], [-5.33, 3.9, 47.03], [-1.36, 1.92, 47.03], [-7.31, 4.89, 45.56], [-5.33, 8.85, 45.56], [-6.32, 6.87, 44.09], [-4.34, 10.84, 44.09], [-2.36, 9.85, 42.62], [1.61, 7.86, 42.62], [0.62, 5.88, 41.15], [-1.36, 1.92, 41.15], [-7.31, 4.89, 39.68], [-5.33, 8.85, 39.68], [-6.32, 6.87, 38.21], [-4.34, 10.84, 38.21], [-2.36, 9.83, 36.76], [1.59, 7.82, 36.78], [-5.49, 3.93, 35.29], [-3.31, 7.84, 35.21], [-7.07, 5.53, 33.87], [-5.02, 9.3, 33.82], [-3.94, 11.39, 32.51], [-0.39, 8.85, 54.5], [-0.59, 4.01, 54.42], [-4.14, 5.78, 54.43], [-5.33, 3.9, 52.92], [-3.35, 7.86, 52.92], [-1.36, 6.89, 51.43], [-3.35, 2.9, 51.42], [-6.32, 6.87, 49.96], [-2.36, 4.89, 49.96], [-0.37, 3.9, 48.5], [-4.34, 5.88, 48.5], [0.62, 5.88, 47.03], [-3.35, 7.86, 47.03], [-1.36, 6.87, 45.56], [-3.35, 2.91, 45.56], [-0.37, 8.85, 44.09], [-2.36, 4.89, 44.09], [-0.37, 3.9, 42.62], [-4.34, 5.88, 42.62], [-5.33, 3.9, 41.15], [-3.35, 7.86, 41.15], [-1.36, 6.87, 39.68], [-3.35, 2.91, 39.68], [-0.37, 8.85, 38.21], [-2.36, 4.89, 38.21], [-0.4, 3.87, 36.74], [-4.33, 5.88, 36.72], [0.76, 5.77, 35.26], [-1.36, 1.8, 35.32], [-1.36, 6.63, 33.87], [-3.79, 2.22, 33.81], [-2.53, 4.39, 33.37]], "largest_force_eV_per_A": 0.055}, "notes_on_the_results": {"warnings": ["LaCuOS's bare levels, and so the dipole, are those of its partly filled plane, and may be far from a real surface's. So may the line-up, where the crystals hardly bond.", "CdSe's bare levels, and so the dipole, are those of its partly filled plane, and may be far from a real surface's. So may the line-up, where the crystals hardly bond.", "In r²SCAN's narrower gaps the two crystals' bands overlap, so charge that passes between them may make the offsets too small.", "Alone, the slab of CdSe has rearranged, moving an atom of Cd by 1.3 Å. Its bare levels are that slab's, and the work is measured against it."]}, "run_times": ["structure search with the learned potential PET-MAD and D3 (184 atoms): 299 s on 16 vCPUs (AMD EPYC).", "r²SCAN+rVV10 potentials and edges of a bulk crystal in our DFT code, 2 runs (2 to 8 atoms): 4 to 6 s each on 16 vCPUs (AMD EPYC, Intel Xeon).", "HSE06 band edges of a bulk crystal in our DFT code, 2 runs (2 to 8 atoms): 9 to 11 s each on 16 vCPUs (AMD EPYC, Intel Xeon).", "r²SCAN+rVV10 relaxation of a slab in our DFT code, 5 runs (64 to 184 atoms): 91 to 1,663 s each on 16 vCPUs (Intel Xeon).", "r²SCAN+rVV10 single point of a slab in our DFT code, 2 runs (184 atoms): 356 to 966 s each on 60 vCPUs (Intel Xeon).", "r²SCAN+rVV10 single point of a slab in our DFT code, 3 runs (64 to 120 atoms): 194 to 377 s each on 16 vCPUs (Intel Xeon)."]}